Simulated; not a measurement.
{"formula": "CsTiSe2S", "space_group": "P-1", "property": "effective masses", "method": {"name": "r²SCAN+rVV10 without spin–orbit coupling or phonons, as the bare bands' conductivity masses, averaged over each edge's carriers at 300 K", "program": "The DFT code and BoltzTraP2 26.3.1", "known_error": "In our tests against HSE06 with spin–orbit coupling, r²SCAN's mean masses were 8% off for the electrons of 12 semiconductors and 13% off for the holes of nine, which were mostly too light."}, "notes": ["A carrier's mass is the harmonic mean over directions.", "The distance to the next band is the least at one k-point, among the states within 0.1 eV of the edge.", "Coordinates of k are in the reciprocal axes of the conventional cell."], "caution": "The crystal's structure or ground state is in some doubt; see the notes after the results.", "structure": {"cell": {"a": 6.35, "b": 8.022, "c": 7.64, "alpha": 120.09, "beta": 108.21, "gamma": 96.68}, "sites": [["Cs", "2i", 0.2735, 0.1379, 0.3027], ["Ti", "2i", 0.2197, 0.5022, 0.9362], ["Se", "2i", 0.1859, 0.6024, 0.6673], ["Se", "2i", 0.3731, 0.2271, 0.8803], ["S", "2i", 0.1783, 0.6835, 0.2642]], "relaxed_in": "r²SCAN+rVV10", "starting_structure": "a guess, made by putting other elements into another crystal's structure, and relaxing or resizing it with learned potentials"}, "values": {"electron_mass_mₑ": 1.9, "electron_masses_by_direction_mₑ": {"at 2° from a": 0.74, "at 20° from c": 5.6, "at 4° from the normal to the ac plane": 30}, "electron_density_of_states_mass_mₑ": 3.6, "effective_density_of_conduction_states_at_300_K_per_cm3": 1.7e+20, "conduction_bottom_at": "zone-boundary point k = (0.5, 0, −0.5)", "distance_to_the_next_conduction_band_eV": 0.16, "hole_mass_mₑ": 1.5, "hole_masses_by_direction_mₑ": {"at 6° from [101]": 0.68, "at 12° from [011]": 3.0, "at 14° from [110]": 5.5}, "hole_density_of_states_mass_mₑ": 3.8, "effective_density_of_valence_states_at_300_K_per_cm3": 1.8e+20, "valence_top_at": "near k = (0.38, −0.37, 0.15)", "distance_to_the_next_valence_band_eV": 0.29}, "ground_state": {"method": "r²SCAN+rVV10", "program": "dft", "energy_above_hull_meV_per_atom": 4, "magnetic_order": "none"}, "notes_on_the_results": {"notes": ["The remaining notes are on the crystal's structure and ground state.", "The crystal's relaxation moved far from the starting structure.", "At its size, the gap in r²SCAN+rVV10 is typically 20 to 40% too narrow, by our tests, and can be under half the real one."]}, "run_times": {"this_property": ["r²SCAN+rVV10 single point with band energies, 5 runs (10 atoms, 36 k-points): from 11 s (bands at 106 k-points) to 15 s (bands at 320 k-points) on 16 vCPUs, summing to 67 s.", "r²SCAN+rVV10 single point with band energies (10 atoms, 36 k-points, bands at 1 k-point): 8 s on 4 vCPUs (Intel Xeon).", "BoltzTraP2, band interpolation and Boltzmann transport (10 atoms, 4 bands, 629 irreducible k-points): 8 s on 4 vCPUs (Intel Xeon).", "Together these used 19 vCPU-minutes."]}}